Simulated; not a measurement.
{"formula": "Ag2SiAs2", "space_group": "I-42d", "property": "elastic stiffness", "method": {"name": "r²SCAN, from the stresses under strains of about 1% with the atoms relaxed, at 0 K", "program": "dft", "known_error": "In our tests of r²SCAN on semiconductors and insulators without moments, the bulk modulus was typically 6% from the measured one (167 crystals), and the shear modulus 4%, mostly too high (57). The strained cells have tetrahedra with Blöchl's correction."}, "notes": ["The constants are the independent ones, in Voigt's notation, with x along a and y in the plane of a and b.", "The first three moduli are a polycrystal's, as Hill's means of Reuss's and Voigt's bounds, and they give the sound speeds and the Debye temperature. The hydrostatic bulk modulus is a single crystal's, in the limit of zero pressure. The minimum conductivity is Cahill's estimate of what vibrations alone would carry in the same solid fully disordered, at high temperature, and isn't the crystal's.", "An elastically stable crystal can still have unstable vibrations."], "caution": "The crystal's structure or ground state is in some doubt; see the notes after the results.", "structure": {"cell": {"a": 6.812, "c": 8.878}, "sites": [["Ag", "8d", 0.4434, 0.25, 0.125], ["Si", "4a", 0, 0, 0], ["As", "8d", 0.8255, 0.25, 0.125]], "relaxed_in": "r²SCAN", "starting_structure": "a guess, made by putting other elements into another crystal's structure, and relaxing or resizing it with learned potentials"}, "values": {"bulk_modulus_GPa": 77.8, "shear_modulus_GPa": 27.6, "young_modulus_GPa": 74.2, "poisson_ratio": 0.34, "elastically_stable": true, "elastic_constants_GPa": {"C11": 133, "C12": 36.3, "C13": 61.0, "C33": 118, "C44": 25.4, "C66": 18.7}, "density_g_per_cm3": 6.35, "hydrostatic_bulk_modulus_GPa": 77.7, "bulk_modulus_bounds_GPa": [77.7, 77.9], "shear_modulus_bounds_GPa": [26.3, 29.0], "universal_anisotropy_index": 0.5, "bulk_over_shear_modulus": 2.81, "young_moduli_along_x_y_z_GPa": [101, 101, 74.0], "linear_compressibilities_along_x_y_z_per_TPa": [4.54, 4.54, 3.78], "longitudinal_sound_speed_km_per_s": 4.25, "transverse_sound_speed_km_per_s": 2.09, "mean_sound_speed_km_per_s": 2.34, "debye_temperature_K": 255, "minimum_lattice_thermal_conductivity_W_per_m_K": 0.62}, "ground_state": {"method": "r²SCAN", "program": "dft", "energy_above_hull_meV_per_atom": 56, "magnetic_order": "none"}, "notes_on_the_results": {"notes": ["The remaining notes are on the crystal's structure and ground state.", "In r²SCAN, a gap as narrow as this crystal's is often half the real one, or less."]}, "run_times": {"this_property": ["r²SCAN relaxation in a fixed cell for the elastic constants, 5 runs (10 atoms, 11×11×11 k-mesh): from 18 s (2 steps) to 1.7 min (8 steps) on 16 vCPUs, summing to 4.7 min.", "r²SCAN single point for the elastic constants (10 atoms, 11×11×11 k-mesh): 12 s on 16 vCPUs (AMD EPYC).", "Together these used 78 vCPU-minutes."]}}